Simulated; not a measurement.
{"title": "Diffusion of Ru through TiN, as an interstitial", "series": ["Guests in TiN, between the sites", "Ru in conducting nitrides, between the sites"], "method": "Plane-wave PAW DFT in our DFT code, in a neutral periodic cell of the ideal crystal, of fixed size, at 0 K, with no zero-point energy or spin–orbit coupling. The learned potential PET-OMat-S 1.0 proposed starting structures, and gives none of the values. r²SCAN relaxed them with quicker settings: a 2×2×2 k-mesh, a smearing of 0.2 eV, coarser grids, larger cores for a host's late metals, and plane waves that fade out around 390 eV. r²SCAN's energies are single points at those structures, on a 6×6×6 mesh (interpolated from a coarser one) with that cutoff at 510 eV and a search for lower electronic and magnetic states, and are extrapolated from a smearing of 0.1 eV to none. PBEsol, RPBE and optB86b-vdW gave single points on the coarse mesh, with spin only where r²SCAN has moments and with those structures stretched to each one's own lattice, and take r²SCAN's correction for the mesh. HSE06 did likewise at r²SCAN's lattice, for r²SCAN's lowest form and highest saddle alone, though a hybrid on so coarse a mesh is unreliable in a conductor.", "search": "The potential found 5 forms and tried 27 paths between them. r²SCAN then made 10 relaxations, screened the saddles that could matter by single points, and made 3 climbing-image elastic bands, from bent starts. No saddle's vibrations were calculated. The search lets the guest push out a host atom that stays near, but adds no other defect to the ideal crystal. This is diffusion through the perfect lattice, while in a real film grain boundaries are often much faster.", "definitions": "The migration barrier is the highest saddle of the lowest path found on which the guest can travel without end, over the defect's lowest form. The highest saddle over the guest's own element is the solution energy plus the barrier. The guest comes from hexagonal close-packed Ru. A relaxation volume is by how much the defect would swell a free crystal, and directions are on the conventional cell's three axes.", "known_errors": "Interstitials' barriers in compounds haven't been checked against measurements. In tests, a final mesh 1.6 times as dense moved 9 barriers by 0.01 eV on average (0.4% of their size, and 0.03 eV at most), and 21 vacancies' formation energies by 0.03 eV on average (1.4% of their size, and 0.13 eV at most). Cells of twice the size moved 14 barriers by 0.09 eV on average (3.0% of their size, and 0.39 eV at most), and 12 vacancies' formation energies by 0.07 eV on average (2.3% of their size, and 0.29 eV at most). VASP in our DFT code's place moved 7 barriers by 0.01 eV on average (0.3% of their size, and 0.02 eV at most), and 4 vacancies' formation energies by 0.01 eV on average (0.3% of their size, and 0.02 eV at most). The search can miss a lower path or form. Of 53 routes that a test searched again, twice as hard and with other potentials, 4 ended with a saddle or a resting form over 0.1 eV lower, and 2 with one that much higher, by up to 23% of the barrier. ", "host": {"name": "TiN", "structure": "rock salt", "space_group": "Fm-3m (225)", "r²SCAN lattice constants, Å": [4.232, 4.232, 4.232], "r²SCAN bulk modulus, GPa": 296, "supercell": "128 sites, at least 11.97 Å from their images", "formation energy, eV per atom": {"r²SCAN": -1.95, "PBEsol": -1.93, "RPBE": -1.52, "optB86b-vdW": -1.94}, "r²SCAN mean Bader charges, e": {"Ti": 1.83, "N": -1.83}, "r²SCAN chemical potentials, in eV from the pure elements'": {"Ti-rich (where N vacancies cost nothing)": {"Ti": -0.89, "N": -3.01}, "N-rich (where Ti vacancies cost nothing)": {"Ti": -3.11, "N": -0.8}}}, "values": {"migration barrier, eV": {"r²SCAN": 0.67, "PBEsol": 0.71, "RPBE": 0.68, "optB86b-vdW": 0.67, "HSE06": 0.74}, "solution energy, eV": {"r²SCAN": 9.6, "PBEsol": 9.65, "RPBE": 8.94, "optB86b-vdW": 9.46}, "highest saddle over the guest's own element, eV": {"r²SCAN": 10.27, "PBEsol": 10.36, "RPBE": 9.62, "optB86b-vdW": 10.13}, "directions": "That barrier is for travel in all three dimensions.", "agreement": "r²SCAN, PBEsol, RPBE and optB86b-vdW put the migration barrier from 0.67 to 0.71 eV, a spread of 6% of r²SCAN's value."}, "rates": {"about": "Each is log₁₀ of a rate in s⁻¹, as ν exp(−E/kT) with that functional's energy. ν is 3.7 THz, the frequency in a sine-shaped well of the limiting hop's r²SCAN height, length and mass. That leaves out the entropy and the number of equivalent hops, which can add two or more decades, and an error of 0.1 eV is 0.75 decades at 400 °C.", "one interstitial's passages over the highest saddle": {"100 °C": {"r²SCAN": 3.5, "PBEsol": 3.0, "RPBE": 3.3, "optB86b-vdW": 3.5}, "400 °C": {"r²SCAN": 7.6, "PBEsol": 7.2, "RPBE": 7.4, "optB86b-vdW": 7.5}, "800 °C": {"r²SCAN": 9.4, "PBEsol": 9.2, "RPBE": 9.4, "optB86b-vdW": 9.4}}}, "the lowest form, in r²SCAN": {"form": "The guest lies off the sites, 1.12 Å from the nearest. Empty or shared site: Ti (1.1 Å from the guest). An atom of Ti (2.1 Å from the guest) lies off the sites, 1.91 Å from an atom of N.", "guest's nearest atoms' distances, Å": {"N": [1.96, 1.96, 1.96], "Ti": [2.05, 2.41, 2.41, 2.41]}, "guest's Bader charge, e": 0.16, "guest's Bader volume, Å³": 12.6, "guest's moment, μB": 0.0, "relaxation volume, Å³": 23.9, "atoms around the guest (x y z from it, Å)": "N -1.71 0.68 0.68; N 0.68 -1.71 0.68; N 0.68 0.68 -1.71; Ti 1.19 1.18 1.18; Ti -1.62 -1.63 0.73; Ti -1.62 0.73 -1.63; Ti 0.73 -1.62 -1.62; N -1.49 -1.49 -1.49; N 0.70 0.69 2.96; N 0.69 2.96 0.69; N 2.97 0.69 0.69; Ti -1.47 0.65 2.76; Ti -1.47 2.76 0.65; Ti 0.65 -1.48 2.76; Ti 0.65 2.76 -1.48; Ti 2.76 -1.48 0.65; Ti 2.76 0.65 -1.48; N -1.47 -1.47 2.78; N -1.47 2.78 -1.47; N 2.78 -1.47 -1.47"}, "the highest saddle, in r²SCAN": {"on a hop in which": "the guest moves 1.3 Å and an atom of Ti moves 1.07 Å", "guest's nearest atoms' distances, Å": {"N": [1.91, 1.91, 2.48], "Ti": [1.97, 2.27]}, "guest's Bader charge, e": 0.0, "guest's Bader volume, Å³": 12.7, "guest's moment, μB": 0.0, "relaxation volume, Å³": 23.9, "atoms around the guest (x y z from it, Å)": "N -1.01 1.63 0.01; N 1.63 -1.01 0.01; Ti -1.40 -1.40 0.01; Ti 1.61 1.61 0.02; N -0.92 -0.92 -2.12; N -0.92 -0.92 2.13; Ti -0.83 1.32 -2.10; Ti 1.32 -0.83 -2.10; Ti -0.83 1.31 2.11; Ti 1.31 -0.83 2.11; N 1.34 1.34 -2.11; N 1.34 1.34 2.13; Ti -2.99 1.31 0.01; Ti 1.31 -3.00 0.01; N -3.19 -0.82 0.01; N -0.82 -3.19 0.01"}, "path": {"about": "Energies here are r²SCAN's with the quicker settings, over form A, which is the lowest with the final ones. These hops can be repeated without end, and each round advances the guest by 1.5 Å along [1 -1 0] on average.", "forms": {"A": {"energy, eV": 0.0, "form": "The guest lies off the sites, 1.12 Å from the nearest. Empty or shared site: Ti (1.1 Å from the guest). An atom of Ti (2.1 Å from the guest) lies off the sites, 1.91 Å from an atom of N."}}, "hops": [{"from": "A", "to": "A", "in which": "the guest moves 1.3 Å and an atom of Ti moves 1.07 Å", "top, eV": 0.64}, {"from": "A", "to": "A", "in which": "the guest moves 1.16 Å", "top, eV": 0.38}]}, "run_times": ["r²SCAN relaxation of the perfect supercell, in our DFT code (128 atoms): 56 s on 16 vCPUs (AMD EPYC).", "r²SCAN single points at the full cutoff, on the fine mesh with a search for lower electronic states, and on the coarse mesh, in our DFT code, 4 runs (128 to 129 atoms): 344 to 605 s each on 32 vCPUs (AMD EPYC).", "single points in PBEsol, RPBE, optB86b-vdW, in our DFT code, 2 runs (128 to 129 atoms): 128 to 578 s each on 8 vCPUs (AMD EPYC).", "relaxations of a reference crystal or molecule in each functional, in our DFT code, 8 runs (2 atoms): 6 to 17 s each on 8 vCPUs (AMD EPYC).", "a search for forms and paths with the learned potential PET-OMat-S 1.0, which only proposes structures (129 atoms): 803 s on 8 vCPUs (AMD EPYC).", "a stretch of the search for the lowest path, which is many r²SCAN relaxations and elastic bands, in our DFT code, 2 runs (129 atoms): 3 to 3,010 s each on 16 vCPUs (AMD EPYC).", "single points in HSE06, in our DFT code (129 atoms): 52 s on one H200."]}